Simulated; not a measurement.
{"reaction": "WCl5 + SiH4 → W(SiH3)Cl4 + HCl", "what": "Silylation in the gas: the SiH3 of SiH4 takes the place of Cl on W, and that leaves with its H.", "about": "One reaction of two uncharged molecules in the gas. The first is a precursor for atomic layer or chemical vapour deposition, a fragment of one or the product of its earlier exchanges, and the other a co-reactant, etchant, by-product or radical that it may meet. Such reactions run where doses overlap, and are only analogues of those on a surface. The reaction was listed by rule, so the same pair may react faster in another way, and its molecules may never have been made. Each is taken as a monomer, though some, such as BH3 and many of Al's, dimerise. Formulas show which atoms are joined, and no multiple bonds.", "method": {"program": "PySCF 2.15.1, in Gaussian basis sets with density fitting. Elements beyond Kr have scalar-relativistic core potentials, and lighter ones no relativity.", "search": "The learned potential OrbMol-v2 searched each molecule's shapes, conformers and spins. It sought the path from random guesses with the bonds half made, and by drawing the free molecules together, and followed each saddle down on both sides. Isomers of one complex are taken to interconvert freely.", "structures": "The lowest few forms of each molecule and the lowest path's saddles were relaxed in ωB97X-D3(BJ), in def2-TZVP with def2-SVP on C and H. So were that path's intermediates, and the reactants' complex and the deepest one where the potential binds them by over 34 kJ/mol, in one whole spin. That functional also gave the harmonic vibrations (by finite differences), the dipoles, the Mayer bond orders and the Hirshfeld charges, whose free atoms are spherical, spin-restricted Hartree–Fock ones.", "energies": "Single points on those structures in def2-TZVPD, with no counterpoise correction. ωB97M-V is the main method, and each molecule has the spin that is lowest in it. Open shells are unrestricted, and so is a singlet saddle, pair's complex or molecule with a partly filled d shell, where ωB97X-D3(BJ) finds that lower. Those states were tested for stability only in that functional, from which the others start. The d⁰ molecules of Cr, Ru and Os were tested too, unless a doubt says otherwise, but are taken as open shells only where all four functionals prefer that by 8 kJ/mol or more, since exact exchange favours it. Other singlet molecules are restricted and untested. r²SCAN has no exact exchange, and usually puts barriers too low. Spin–orbit coupling is left out, but for the levels of free O, OH and halogen atoms, which are from separate first-order PBE0 runs in our DFT code.", "CCSD(T)": "On restricted Hartree–Fock orbitals with a frozen core, in def2-TZVPP, plus MP2's change on going to def2-QZVPP. It isn't extrapolated to a complete basis. Transition metals' outer s and p shells, and the d shells of Ga to Br and In to I, are correlated in these valence bases with no counterpoise correction, which overbinds their saddles and complexes (by up to 26 kJ/mol, or 39%, in a few tests in MP2).", "thermal_terms": "Ideal gases at 1 bar, of rigid rotors with unscaled harmonic vibrations, each in one conformer. The entropy of modes under about 100 cm⁻¹ is damped by Grimme's formula. All the methods share these terms.", "rates": "Transition-state theory from the free reactants over each saddle, with Eckart's tunnelling. That is in series with their meeting, as hard spheres 5 Å across, and with the products' parting, by detailed balance with such a meeting (or for a single product, with its falling apart at kT/h). They're forward rates, in the limit of high pressure, with any complex in a steady state. An error of 10 kJ/mol changes one eightfold at 300 °C. The shared entropies' error can be tenfold too, and isn't in the spread."}, "known_errors": ["Against measurements on small molecules, ωB97M-V missed three of our five marks. Its reaction enthalpies are off by 7 kJ/mol on average (8%) in 27 cases with no transition metal, which passed, and by 20 (24%) in 14 with one, which missed. Its 16 rates of abstraction are off threefold on average, which passed. Its 12 other rates are off twentyfold, and their changes between like cases by 106%, which missed. The worst are its only two of transition metals: Ti(NMe2)4 with NH3 is ten million times too slow, for no known reason, and Fe(CO)4 with H2, which changes spin, 20,000 times too fast. Its 20 activation energies are off by 7 kJ/mol (42%), which missed. In that order CCSD(T), which lacks that Ti case, is off by 6%, 16%, elevenfold, eightfold and 21%. Four more cases have no calculated rate. Nearly all the rates are of silanes and germanes, and none is of Mo, W, Ru, Rh or Ir, nor of an exchange between centres, a silylation, an addition to an oxo or a transfer of O.", "In 47 random cases with a rate, most of them small, a separate search from other random starts gave one over ten times higher in 1 (2%), by 300,000 times, and over ten times lower in 2.", "DFT refines only the potential's lowest saddle for a stage, unless that fails. "], "molecules": {"WCl5": {"spin": "doublet", "reacting_bonds": ["W–Cl 2.30 Å, order 1.10"], "charges_e": ["W +0.51"], "dipole_D": 0.77, "symmetry_number": 6}, "SiH4": {"spin": "singlet", "reacting_bonds": ["H–Si 1.48 Å, order 0.96"], "dipole_D": 0.0, "symmetry_number": 12}, "W(SiH3)Cl4": {"spin": "doublet", "reacting_bonds": ["W–Si 2.54 Å, order 0.95"], "charges_e": ["W +0.41"], "dipole_D": 1.58, "symmetry_number": 1}, "HCl": {"spin": "singlet", "reacting_bonds": ["H–Cl 1.28 Å, order 0.99"], "dipole_D": 1.26, "symmetry_number": 1}}, "reaction_enthalpy_at_298_K_kJ_mol": {"ωB97M-V": 65.8, "PW6B95-D3(BJ)": 71.4, "PBE0-D3(BJ)": 65.5, "r²SCAN-D4": 82.4, "CCSD(T)": 68.7, "range": "16.9 kJ/mol, 24% of their mean size", "signs": "agree"}, "of_which_zero_point_kJ_mol": -1.3, "reaction_entropy_at_298_K_J_mol_K": 21.3, "ωB97M-V_reaction_free_energy_at_1_bar_kJ_mol": {"100 °C": 58.0, "200 °C": 55.9, "300 °C": 53.7, "400 °C": 51.4}, "paths": [{"whole_spin": "doublet", "tries": 216, "path": "The lowest found. A lower one may exist.", "stages": [{"saddle_between": "the reactants' complex and the products' complex, by descents in DFT", "imaginary_mode_cm-1": "300i", "enthalpy_over_the_free_reactants_at_298_K_kJ_mol": {"ωB97M-V": 109.7, "PW6B95-D3(BJ)": 101.1, "PBE0-D3(BJ)": 89.6, "r²SCAN-D4": 100.4, "CCSD(T)": 107.2, "range": "20.1 kJ/mol, 20% of their mean size", "signs": "agree"}, "of_which_zero_point_kJ_mol": -0.2, "entropy_at_298_K_J_mol_K": -141.4, "parting": ["W–Cl 2.68 Å, order 0.48", "H–Si 1.89 Å, order 0.21"], "forming": ["W–Si 2.66 Å, order 0.75", "H–Cl 1.44 Å, order 0.56"], "other_bonds_between_the_two": ["W–H 2.05 Å, order 0.13"], "charge_on_the_first_reactants_atoms_e": -0.09, "spin_on_them": 1.02, "structure_Å": "W 0.00 0.00 0.00; Cl -1.59 1.38 -0.81; Cl 0.81 -0.35 -2.11; Cl 1.38 1.51 0.90; Cl -1.38 -0.62 1.72; Cl 1.96 -1.52 1.01; Si -0.77 -2.47 -0.62; H 0.00 -3.20 -1.64; H -1.21 -3.36 0.48; H -1.92 -1.74 -1.22; H 0.76 -1.88 0.30"}]}], "rates": {"°C": [100, 200, 300, 400], "log10_rate_constant_cm3_per_molecule_and_s": {"ωB97M-V": [-29.1, -25.6, -23.3, -21.7], "PW6B95-D3(BJ)": [-27.9, -24.7, -22.5, -21.0], "PBE0-D3(BJ)": [-26.3, -23.4, -21.5, -20.1], "r²SCAN-D4": [-27.8, -24.6, -22.5, -21.0], "CCSD(T)": [-28.8, -25.4, -23.1, -21.5], "range": [2.8, 2.2, 1.8, 1.6]}, "ωB97M-V_log10_chance_per_collision": [-19.7, -16.3, -14.0, -12.4], "ωB97M-V_limited_at_300_°C_by": "a saddle", "ωB97M-V_tunnelling_factor_at_the_highest_saddle": [1.1, 1.0, 1.0, 1.0]}, "doubts": ["An open 5d shell has strong spin–orbit coupling, which is left out, and can move these energies by tens of kJ/mol."], "run_times": ["search over shapes, conformers and spins, with the learned potential OrbMol-v2, 4 runs (2 to 9 atoms): 10 to 28 s each on 4 vCPUs (AMD EPYC, Intel Xeon).", "ωB97X-D3(BJ) relaxations and vibrations, and single points in four functionals, in PySCF (6 atoms): 1,793 s on 16 vCPUs (AMD EPYC).", "ωB97X-D3(BJ) relaxations and vibrations, and single points in four functionals, in PySCF, 2 runs (2 to 5 atoms): 8 to 24 s each on 4 vCPUs (AMD EPYC).", "ωB97X-D3(BJ) relaxations and vibrations, and single points in four functionals, in PySCF (9 atoms): 1,501 s on 8 vCPUs (AMD EPYC).", "search for a reaction's path, with the learned potential OrbMol-v2, 2 runs (11 atoms): 284 to 552 s each on 16 vCPUs (AMD EPYC).", "ωB97X-D3(BJ) saddle search and vibrations, and single points in four functionals, in PySCF (11 atoms): 4,896 s on 8 vCPUs (AMD EPYC).", "CCSD(T) in a triple-zeta basis, and MP2 in that and a quadruple-zeta one, in PySCF (11 atoms): 12,476 s on 32 vCPUs (Intel Xeon).", "CCSD(T) in a triple-zeta basis, and MP2 in that and a quadruple-zeta one, in PySCF, 2 runs (6 to 9 atoms): 5,439 to 9,484 s each on 16 vCPUs (AMD EPYC).", "CCSD(T) in a triple-zeta basis, and MP2 in that and a quadruple-zeta one, in PySCF, 2 runs (2 to 5 atoms): 4 to 38 s each on 4 vCPUs (AMD EPYC)."]}